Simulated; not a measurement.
{"film": "amorphous In–Ga–Zn oxide (In:Ga:Zn = 4:2:3)", "defect": "an added N₂ molecule", "series": "N₂ molecules in amorphous In–Ga–Zn oxide (In:Ga:Zn = 4:2:3), from site to site", "method": "Plane-wave PAW DFT in our DFT code, at the one k-point (¼, ¼, ¼) and at the film's own fixed lattice. r²SCAN found the structures, with the middle of a smooth cutoff at 330 eV in the searches and then at 540 eV. HSE06, DD-PBE0 and HISS are single points at those structures, at 510 eV. DD-PBE0 has 1/ε∞ = 0.267 of exact exchange, by the film's calculated ε∞, and HISS is a double range-separated hybrid. An even number of electrons was relaxed without spin, and then tested for a lower magnetic state in r²SCAN, but not in the hybrids. \"HSE06, relaxed\" is no single point, but has each structure converged again in HSE06. At each charge DFT relaxed starting structures about the site. Where a first round of those gave a form of the wanted sort, with an even number of electrons, a learned potential proposed more. The lowest form of that sort was taken, which needn't be the lowest in the cell. Where hops were searched, it then settled, step by step, into any lower minimum that it reaches with its charge kept, either over less than 0.2 eV or, if that minimum is no hop away, by a way no higher than its lowest hop. The film wasn't annealed about it. Only whole, neutral N₂ was searched. The first starts lay within about 3.5 Å of the chosen O, and were followed wherever they relaxed to. No dispersion correction was added, which would lower a molecule's energy in the film. Its turning and rattling are treated as harmonic vibrations, which is crude in a wide void. A formation energy counts from the free molecule at rest. The edges are from a 2×2×2 mesh through Γ. Electrons that spread over more than a quarter of the atoms are the band's, and give no value. Atoms' charges and spins, lengths and harmonic wavenumbers are r²SCAN's, the last with all but the defect's own atoms held. A free energy adds the ideal gases, those atoms' modes and an O₂'s spin states, less the chosen O's three modes for each O of the film that those atoms include or replace, and no other change in the film's vibrations or edges. To see whether the glass itself had relaxed, each of r²SCAN's forms was undone and relaxed, which can miss a gain. A form one hop away wasn't, and may include one. It's the end of a hop that was recorded, and others may end lower. In, Ga and Zn count as bonded to O, F or N within 2.65, 2.35 and 2.5 Å, and to Cl within 0.35 more. Two anions are bonded within 2.1 Å, or 2.3 with Cl. A metal's count of O leaves out an added O₂. Its bond to O is broken or made if it passes that length by 0.15 Å on both sides. Coordinates are in Å from the middle of the defect's anions, or from the O that has most of a lone hole, as are a form's distances to the chosen site and to other forms. The film's change leaves out any atom that is added or taken out, with its bonds.", "film's_making": "The film is modelled by 6 cubic, periodic and stoichiometric cells of 168 atoms, with no surface and no hydrogen of their own. A learned potential cooled each from a melt, at 10 K/ps from 1,900 to 700 K, at no pressure. 2 more of this film's cells were dropped for beginning to crystallise. r²SCAN relaxed the cells to zero pressure, though a cube keeps a shear stress of about 1 GPa, and aged them: it put a vacancy (neutral, and +2) or a proton at each O, or a hydride beside each metal atom, relaxed, undid that and relaxed again, and kept any form that was over 0.04 eV lower with no O–O or metal–metal bond. A wider search can still find lower ones. A sputtered or ALD film isn't made so, and its structure may differ.", "known_errors": "At 30 sites of ten such defects in three compositions, r²SCAN's search was repeated with up to twice the starts and other random shakes. Of their 55 forms, 51 kept their energy within 0.05 eV. The other four differed by 0.3 to 0.5 eV (20 to 35% of r²SCAN's mean gap), two each way, so a search can miss a lower form. In cells four times as large, relaxed again in r²SCAN at the lower cutoff and with no new search, 55 formation energies moved by 0.13 eV, and 39 levels by 0.12 (root mean squares; both about 9% of that gap). Those of charged added O, of two holes and of two trapped electrons moved by up to 0.5. At the same structures, 16 r²SCAN levels differed in VASP by 0.04 eV, and 47 formation energies by 0.08 (root mean squares; 3 and 6% of that gap).", "lab_check": "No energy or level of this defect in an amorphous film was compared with a measurement, so those and their trends with composition are unchecked.", "cell": {"atoms": "In32 Ga16 Zn24 O96", "side_Å": 13.03, "film's_density_g/cm³": 6.04}, "site": "cell 6, site 145, an O that was chosen beside its cell's widest void", "cell's_gap_eV": {"r²SCAN": 1.01, "HSE06": 2.14, "DD-PBE0": 3.0, "HISS": 3.04, "HSE06, relaxed": 2.21}, "charges": [{"charge": "0", "starting_structures": "27", "it_is": "an N₂ molecule", "bonds": ["N–N at 1.095 Å"], "its_anions": [{"atom": "N", "its_metals_(and_how_many_O_each_has)": "In at 2.48 Å (5 O)", "Bader_charge_e": -0.09}, {"atom": "N", "its_metals_(and_how_many_O_each_has)": "none", "Bader_charge_e": -0.02}], "from_the_chosen_site_Å": 2.53, "film's_change": {"furthest_move": "O by 0.42 Å", "bonds_made": "1 Ga–O and 1 Zn–O"}, "atoms_within_3.5_Å_xyz": "N 0.08 0.18 -0.51; N -0.08 -0.18 0.51; O 2.30 0.27 1.53; Ga -2.28 0.35 1.56; O -2.79 -0.14 -0.14; O -1.13 1.69 2.08; O -0.45 -1.47 -2.55; In 0.85 0.10 -2.87; Zn 2.46 1.71 0.26; O -0.71 2.79 -0.94; O 2.25 1.26 -1.64; O 0.86 -2.47 1.64; Ga 2.45 -1.61 1.28; In -2.27 -1.71 -1.51; Zn -0.12 -3.34 0.20", "its_own_atoms'_wavenumbers_cm⁻¹": [2374, 282, 241, 229, 180, 118], "formation_energy_eV": {"r²SCAN": 0.92, "HSE06": 1.33, "DD-PBE0": 1.3, "HISS": 1.18, "HSE06, relaxed": 1.34}, "to_add_for_a_free_energy_eV": {"against": "1 bar of N₂", "100 °C": 0.61}}], "note_on_the_runs": "A run of rough relaxations has up to four, with the time of all and the steps of the longest.", "run_times": ["rough r²SCAN relaxations of a search, in our DFT code, 8 runs (168 to 170 atoms): 117 to 2,687 s each on 4 vCPUs (AMD EPYC, Intel Xeon).", "relaxations with a learned potential, and not DFT (170 atoms): 9 s on one shared H100.", "r²SCAN relaxation and single point, in our DFT code, 2 runs (168 to 170 atoms): 215 to 218 s each on 8 vCPUs (AMD EPYC).", "single points in HSE06, DD-PBE0, HISS, with the search for lower states, in our DFT code (170 atoms): 48 s on one H100.", "HSE06 relaxation and single point, in our DFT code, 2 runs (168 to 170 atoms): 25 s each on one H100.", "r²SCAN force constants by finite differences, in our DFT code, 2 runs (168 to 170 atoms): 440 to 1,143 s each on 8 vCPUs (Intel Xeon).", "the molecule N₂ in each method, with its modes, in our DFT code (2 atoms): 489 s on 8 vCPUs (Intel Xeon).", "rough r²SCAN relaxations of a search, in our DFT code (168 atoms): 51 s on 8 vCPUs (AMD EPYC).", "single points in HSE06, DD-PBE0, HISS, with the search for lower states, in our DFT code (168 atoms): 53 s on one H200.", "single points in r²SCAN, HSE06, DD-PBE0, HISS, with the search for lower states, in our DFT code (168 atoms): 136 s on one H200.", "single points in HSE06, with the search for lower states, in our DFT code (168 atoms): 36 s on one H200."]}